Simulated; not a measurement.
{"formula": "ZrTaB2", "space_group": "Amm2", "property": "plasma frequency and Fermi velocity", "method": {"name": "r²SCAN", "program": "The DFT code and BoltzTraP2 26.3.1", "known_error": "In our tests on 28 metals, its plasma frequencies missed the measured ones by 13% in the median and were mostly too high, most of all in the magnets Fe and FeSn, at 1.7 and 2.6 times the measured."}, "notes": ["BoltzTraP2 interpolated the bands from 660 irreducible k-points. The sums over the Fermi surface are at 300 K, without spin–orbit coupling. The plasma frequency is Drude's, unscreened. All electrons are taken to have one mean free path λ, which isn't calculated. Correlations that make electrons heavier are left out."], "structure": {"cell": {"a": 3.173, "b": 3.399, "c": 9.15}, "sites": [["Zr", "2a", 0, 0, 0], ["Ta", "2b", 0.5, 0, 0.2867], ["B", "2a", 0, 0, 0.7073], ["B", "2b", 0.5, 0, 0.6009]], "relaxed_in": "r²SCAN", "starting_structure": "a guess, made by putting other elements into a known structure and scaling its cell"}, "values": {"plasma_frequency_eV": 4.82, "rms_fermi_velocity_1e5_m_per_s": 5.94, "resistivity_times_mean_free_path_1e-16_ohm_m2": 13.0, "lowest_plasma_frequency_eV": 3.43, "highest_plasma_frequency_eV": 6.62, "resistivity_times_mean_free_path_along_best_axis_1e-16_ohm_m2": 7.24, "resistivity_times_mean_free_path_along_worst_axis_1e-16_ohm_m2": 22.9}, "ground_state": {"method": "r²SCAN", "program": "dft", "energy_above_hull_meV_per_atom": 52, "magnetic_order": "none"}, "notes_on_the_results": {"notes": ["The plasma frequency is 6.62 eV along a, 3.75 along b and 3.43 along c, with a root mean square of 4.82. On their own k-mesh, these sums have 0.31 states per eV and atom at the Fermi level.", "The resistivity times λ is 7.24 × 10⁻¹⁶ Ω m² along a, 20.8 along b and 22.9 along c, with a harmonic mean of 13.0."]}, "run_times": {"this_property": ["r²SCAN single point with band energies, 3 runs (4 atoms, 864 k-points): from 13 s (bands at 264 k-points) to 18 s (bands at 660 k-points) on 4 vCPUs (AMD EPYC), summing to 46 s.", "BoltzTraP2, band interpolation and Boltzmann transport, 2 runs (4 atoms, 3 bands): 7 s (264 irreducible k-points) and 10 s (660 irreducible k-points) on 4 vCPUs (AMD EPYC).", "Together these used 4.2 vCPU-minutes."]}}